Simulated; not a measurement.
{"material": "P4/mmm FeNi(100) on Aea2 Si₂CN₄(100)", "family": "metals on semiconductors and insulators", "design": {"substrate": "Si2CN4", "film": "FeNi", "fit": 1}, "method": "One abrupt interface between two stoichiometric slabs in vacuum, at 0 K, with the film strained to the substrate. Indices are on the axes of each space group's standard setting. Each crystal was relaxed beforehand in r²SCAN+rVV10 in VASP. The learned potential PET-MAD ranked its faces and endings, and with D3 chose the arrangement, and but for magnetic metals and some other magnets set the film's thinning and inner displacements and each slab's far face, which DFT holds as they are. r²SCAN+rVV10 in our DFT code (PAW, 480 eV, dipole correction) relaxed up to 6 Å on each side of the interface, and the same atoms of each slab alone, for up to three pairs of endings. The values are those of the pair with the highest work of separation less the cost of its two cuts, which is the potential's less what the bare slabs gain in DFT. Band edges are those of the unstrained bulk crystals in HSE06, plus any spin–orbit shift from r²SCAN in VASP, lined up by the atoms' potentials in each slab's middle, and followed to the interface along any field there.", "check_against_measurements": {"summary": "The barriers were compared with published measurements on 249 pairs, whatever face was measured and with a pair's two barriers related by its measured gap, and were 0.45 eV off for electrons and 0.53 for holes (root mean square), with the largest misses on wide gaps. Their differences between two substrates under one metal beat predicting none, though for electrons only narrowly without the gaps of over 5 eV, but those between two metals on one substrate didn't: they were 0.44 eV off against 0.38, though 70% of those measured at 0.2 eV or more had the right sign. The works were compared with those of 62 pairs, mostly from liquid drops on ceramics or glass and then raised by 28% (the median by which the solid metals' calculated surface energies exceed their liquids' measured surface tensions), and were 0.76 J/m² too high on average, most of all on nitrides, SiC and diamond, and their differences were worse than predicting none (1.04 against 0.54 J/m²). The dipole is unchecked. Where two metals' barriers were calculated to differ by 0.65 eV or more, the measured difference was typically a third of that, so a ranking of metals is the calculation's, and may not hold in real contacts. The 25 electron barriers that were calculated at 0.6 eV or less, with 1.5 eV or more for holes, were 0.5 eV too low on average. About a fifth of the library was added after this comparison: most of its magnets, ordered alloys and semimetals, every crystal of over 24 atoms, and those with Pr, Nd or a noble gas. Eleven electron barriers with those metals, seven of them Cr's, were then 0.77 eV off, or 0.43 without Cr on BN, which was 2.2 eV too low. Three more were stopped unfinished.", "properties": {"electron barrier": {"bar": "missed, with an error in a change of substrate of 0.63 eV, against a bar of 0.40 and 1.31 for predicting no change", "least_change_taken_as_resolved": "0.65 eV"}, "hole barrier": {"bar": "missed, with an error in a change of substrate of 0.80 eV, against a bar of 0.40 and 1.71 for predicting no change", "least_change_taken_as_resolved": "0.8 eV"}}, "failed": {"a barrier's change between two metals on one substrate": "an error of 0.44 eV, against a bar of 0.40 and 0.38 for predicting no change", "work of separation": "an error in a change of 1.04 J/m², against a bar of 0.45 and 0.54 for predicting no change"}}, "known_limit": "Against measurements of liquid metals on crystals with a gap, this method's works of separation did worse than predicting no change. They are those of ideal, clean faces, and can be many times the measured ones, above all on diamond, SiC and nitrides. Our DFT code often warns that a k-mesh, which is shifted off Γ, lacks the crystal's symmetry. For 107 bulk crystals with that warning, the HSE06 gaps were within 0.1 eV of VASP's. Its effect on the slabs is untested.", "warnings": ["r²SCAN often makes a magnetic metal's moments too large, as it may FeNi's.", "Nothing tests how far the two crystals would react in time, or whether this interface could be grown. Other faces, endings or oxygen contents can give very different values."], "substrate": {"formula": "Si2CN4", "space_group": "Aea2", "lattice_lengths_A": [5.447, 13.937, 4.835], "face": "(100)", "cells_in_the_ending": 1, "outer_planes_before_relaxing": "SiN, CN₂ at 0.7 Å, SiN at 1.3 Å, SiN at 2.8 Å", "on_the_relaxed_bare_face": "each element's outermost atom lies at a depth of 0.0 Å for N, 0.4 Å for C and 0.5 Å for Si", "hse06_gap_eV": 5.77, "r2scan_rvv10_gap_without_spin_orbit_coupling_eV": 4.9, "spin_orbit_coupling_included": false, "bare_ionisation_energy_eV": 7.69, "bare_electron_affinity_eV": 1.92}, "film": {"formula": "FeNi", "space_group": "P4/mmm", "lattice_lengths_A": [2.498, 2.498, 3.536], "face": "(100)", "cells_in_the_ending": 1, "outer_planes_before_relaxing": "Ni, Fe at 1.2 Å, Ni at 2.5 Å", "on_the_relaxed_bare_face": "each element's outermost atom lies at a depth of 0.0 Å for Ni and 1.2 Å for Fe", "note": "The lattice lengths are the unstrained crystal's, and the bare levels the strained film's.", "bare_work_function_eV": 4.53}, "fit": "4 cells of FeNi(100) on 1 of Si₂CN₄(100), with [010] along [001], in 33.7 Å² and 89 atoms; the film is strained by −1.5% and −3.2% in the plane and +2.6% along its normal", "values": {"electron_barrier_eV": 3.31, "hole_barrier_eV": 2.46, "work_of_separation_J_per_m2": 1.88, "shortest_distance_across_A": 1.86, "interface_dipole_eV": -0.7}, "standard_errors": {}, "definitions": {"electron_barrier_eV": "The substrate's conduction edge less the Fermi level.", "hole_barrier_eV": "The Fermi level less the substrate's valence edge.", "work_of_separation_J_per_m2": "The energy to part the interface into two relaxed slabs, with the film still strained.", "shortest_distance_across_A": "The shortest distance between an atom of the substrate and one of the film.", "interface_dipole_eV": "How far joining raises the film's levels against the substrate's, from where a common vacuum level puts them."}, "search": ["the learned potential PET-MAD, with D3's dispersion, relaxed 32 placings of 2 pairs of endings, and has a work of separation of 1.97 J/m² for this one", "Si₂CN₄ ends, before relaxing and in one cell of its face, in SiN, CN₂ at 0.7 Å, SiN at 1.3 Å, SiN at 2.8 Å", "FeNi ends, before relaxing and in one cell of its face, in Ni, Fe at 1.2 Å, Ni at 2.5 Å", "FeNi's (100) is (110) on the fcc-like axes that are often used for it", "the potential has no spin, and was given Cr in place of Fe", "in the search, magnetic FeNi kept its bulk's structure throughout"], "other_endings": ["in the same DFT with FeNi ending in Fe, Ni at 1.2 Å, Fe at 2.5 Å, which ranks 0.24 J/m² behind: electron barrier 3.09 eV, hole barrier 2.68 eV, dipole −1.06 eV and work of separation 1.59 J/m², with a bare work function of 3.95 eV for FeNi and Fe–N nearest across (its joined cell's furthest atom, of N, moved 0.87 Å; less sure, for an unsettled relaxation)"], "bonding": "shortest distance across 1.86 Å (Ni–N, the film's atom first); contacts within 1.17 times their covalent radii and 0.7 Å of both atoms' shortest: Ni–N 5.9 per nm² at 1.86–2.02 Å, Ni–Si 3.0 per nm² at 2.22 Å", "magnetism": ["bulk FeNi is ferromagnetic, with 2.9 µB on Fe and 0.7 µB on Ni and 3.5 µB for each formula unit, which came lowest from 10 collinear starts in VASP's r²SCAN before it was relaxed, by 135 meV for each magnetic atom; longer and non-collinear orders weren't tried, and the real crystal's may differ", "in our DFT code's spheres, which differ from VASP's, its magnetic atoms nearest the interface have 0.5 to 0.9 µB on Ni, against 0.9 µB on Ni at the bare face; inside the slab they have 2.9 µB on Fe and 0.8 µB on Ni", "with spins started as in the bulk, the joined cell has 71.6 µB, and its parts 72.8"], "moments_of_the_structures_atoms_bohr_magnetons": [-0.0, 0.0, -0.0, -0.0, -0.0, 0.0, -0.0, -0.0, 0.0, -0.0, 0.0, -0.0, 0.0, -0.0, -0.0, 0.0, -0.0, 0.0, 0.0, 0.0, -0.0, -0.0, 0.0, -0.0, -0.0, -0.0, -0.0, -0.0, -0.0, 0.0, -0.0, -0.0, -0.0, -0.0, -0.0, -0.0, 0.0, 0.0, -0.0, -0.0, -0.0, 0.0, -0.01, 0.0, 0.0, 0.0, -0.0, -0.01, 0.01, 3.15, 0.77, 2.88, 0.75, 2.88, 0.76, 2.9, 0.76, 2.99, 0.81, 3.15, 0.77, 2.88, 0.75, 2.87, 0.76, 2.89, 0.79, 2.98, 0.88, 3.15, 0.77, 2.88, 0.75, 2.88, 0.76, 2.9, 0.74, 2.99, 0.66, 3.15, 0.77, 2.88, 0.74, 2.88, 0.75, 2.9, 0.7, 2.98, 0.51], "structure": {"cell_A": [[4.835, 0.0, 0.0], [2.418, 6.968, 0.0], [0.0, 0.0, 44.8]], "symbols": "N Si N C N Si N N Si N C N Si N N Si N C N Si N N Si N C N Si N N Si N C N Si N N Si N C N Si N N Si N C N Si N Fe Ni Fe Ni Fe Ni Fe Ni Fe Ni Fe Ni Fe Ni Fe Ni Fe Ni Fe Ni Fe Ni Fe Ni Fe Ni Fe Ni Fe Ni Fe Ni Fe Ni Fe Ni Fe Ni Fe Ni", "substrate_atoms": 49, "positions_from_the_learned_potential_A": [[4.1, 2.68, 7.04], [2.61, 2.33, 7.53], [1.89, 0.84, 7.47], [4.55, 6.6, 7.5], [4.68, 5.42, 7.53], [4.81, 3.79, 8.06], [1.66, 3.5, 8.33], [4.1, 3.74, 9.67], [2.42, 4.1, 9.79], [2.15, 5.76, 9.98], [7.04, 6.93, 10.27], [4.61, 1.13, 10.56], [4.84, 2.79, 10.9], [1.67, 3.19, 11.06], [4.1, 3.17, 12.41], [2.42, 2.82, 12.57], [2.14, 1.2, 12.95], [2.18, 0.0, 13.09], [4.56, 5.77, 13.23], [4.84, 4.15, 13.62], [1.68, 3.8, 13.77], [4.1, 3.8, 15.13], [2.42, 4.15, 15.29], [2.14, 5.77, 15.67], [4.59, 0.0, 15.81], [4.56, 1.2, 15.96], [4.84, 2.82, 16.34], [1.68, 3.17, 16.49], [4.1, 3.17, 17.86], [2.42, 2.82, 18.01], [2.14, 1.2, 18.4], [2.18, 0.0, 18.54], [4.56, 5.77, 18.68], [4.84, 4.15, 19.06], [1.68, 3.8, 19.22], [4.09, 3.78, 20.57], [2.43, 4.2, 20.71], [2.21, 5.86, 21.05], [4.62, 0.05, 21.36], [4.56, 1.21, 21.71], [4.83, 2.88, 21.84], [1.68, 3.24, 21.95], [4.09, 3.48, 23.31], [2.4, 3.24, 23.53], [2.08, 1.65, 24.28], [2.13, 0.49, 23.82], [4.57, 6.32, 23.46], [4.85, 4.75, 24.22], [1.69, 4.48, 24.4], [5.31, 3.2, 37.76], [1.68, 1.46, 36.48], [5.31, 3.2, 35.2], [1.68, 1.46, 33.92], [5.31, 3.2, 32.63], [1.68, 1.46, 31.35], [5.31, 3.2, 30.07], [1.68, 1.46, 28.79], [5.31, 3.2, 27.51], [1.68, 1.46, 26.23], [2.89, 3.2, 37.76], [4.1, 1.46, 36.48], [2.89, 3.2, 35.2], [4.1, 1.46, 33.92], [2.89, 3.2, 32.63], [4.1, 1.46, 31.35], [2.89, 3.2, 30.07], [4.1, 1.46, 28.79], [2.89, 3.2, 27.51], [4.1, 1.46, 26.23], [5.31, 6.68, 37.76], [6.52, 4.94, 36.48], [5.31, 6.68, 35.2], [6.52, 4.94, 33.92], [5.31, 6.68, 32.63], [6.52, 4.94, 31.35], [5.31, 6.68, 30.07], [6.52, 4.94, 28.79], [5.31, 6.68, 27.51], [6.52, 4.94, 26.23], [2.89, 6.68, 37.76], [4.1, 4.94, 36.48], [2.89, 6.68, 35.2], [4.1, 4.94, 33.92], [2.89, 6.68, 32.63], [4.1, 4.94, 31.35], [2.89, 6.68, 30.07], [4.1, 4.94, 28.79], [2.89, 6.68, 27.51], [4.1, 4.94, 26.23]], "relaxed_positions_A": [[4.1, 2.68, 7.04], [2.61, 2.33, 7.53], [1.89, 0.84, 7.47], [4.55, 6.6, 7.5], [4.68, 5.42, 7.53], [4.81, 3.79, 8.06], [1.66, 3.5, 8.33], [4.1, 3.74, 9.67], [2.42, 4.1, 9.79], [2.15, 5.76, 9.98], [7.04, 6.93, 10.27], [4.61, 1.13, 10.56], [4.84, 2.79, 10.9], [1.67, 3.19, 11.06], [4.1, 3.17, 12.41], [2.42, 2.82, 12.57], [2.14, 1.2, 12.95], [2.18, 0.0, 13.09], [4.56, 5.77, 13.23], [4.84, 4.15, 13.62], [1.68, 3.8, 13.77], [4.1, 3.8, 15.13], [2.42, 4.15, 15.29], [2.14, 5.77, 15.67], [4.59, 0.0, 15.81], [4.56, 1.2, 15.96], [4.84, 2.82, 16.34], [1.68, 3.17, 16.49], [4.1, 3.17, 17.86], [2.42, 2.82, 18.01], [2.14, 1.2, 18.4], [2.18, 0.0, 18.54], [4.56, 5.77, 18.68], [4.84, 4.15, 19.06], [1.68, 3.8, 19.22], [4.09, 3.79, 20.58], [2.43, 4.2, 20.72], [2.19, 5.85, 21.06], [4.59, 0.05, 21.37], [4.54, 1.21, 21.72], [4.83, 2.88, 21.86], [1.69, 3.22, 21.95], [4.09, 3.46, 23.32], [2.41, 3.2, 23.52], [2.1, 1.62, 24.27], [2.14, 0.45, 23.82], [4.56, 6.27, 23.49], [4.84, 4.71, 24.3], [1.68, 4.42, 24.42], [5.3, 3.22, 37.74], [1.68, 1.48, 36.46], [5.3, 3.22, 35.18], [1.68, 1.48, 33.9], [5.3, 3.22, 32.62], [1.68, 1.48, 31.34], [5.31, 3.22, 30.09], [1.68, 1.47, 28.78], [5.31, 3.22, 27.51], [1.71, 1.5, 26.25], [2.89, 3.22, 37.74], [4.09, 1.48, 36.46], [2.89, 3.22, 35.18], [4.09, 1.48, 33.9], [2.89, 3.22, 32.62], [4.1, 1.48, 31.35], [2.89, 3.22, 30.1], [4.1, 1.47, 28.8], [2.9, 3.22, 27.53], [4.11, 1.49, 26.34], [5.3, 6.7, 37.74], [6.51, 4.96, 36.46], [5.3, 6.7, 35.18], [6.51, 4.96, 33.9], [5.3, 6.7, 32.62], [6.51, 4.96, 31.35], [5.3, 6.71, 30.09], [6.51, 4.97, 28.79], [5.31, 6.69, 27.49], [6.55, 4.9, 26.21], [2.89, 6.7, 37.74], [4.09, 4.96, 36.46], [2.89, 6.7, 35.18], [4.09, 4.96, 33.9], [2.89, 6.7, 32.62], [4.09, 4.96, 31.36], [2.88, 6.71, 30.09], [4.09, 4.97, 28.85], [2.88, 6.71, 27.49], [4.11, 4.95, 26.38]], "largest_force_eV_per_A": 0.244}, "run_times": ["structure search with the learned potential PET-MAD and D3 (89 atoms): 249 s on 16 vCPUs (AMD EPYC).", "r²SCAN+rVV10 potentials and edges of a bulk crystal in our DFT code (14 atoms): 5 s on 16 vCPUs (AMD EPYC).", "HSE06 band edges of a bulk crystal in our DFT code (14 atoms): 16 s on 16 vCPUs (AMD EPYC).", "r²SCAN+rVV10 relaxation of a slab in our DFT code, 7 runs (40 to 89 atoms): 83 to 1,435 s each on 16 vCPUs (AMD EPYC, Intel Xeon).", "r²SCAN+rVV10 single point of a slab in our DFT code, 2 runs (89 atoms): 292 to 394 s each on 60 vCPUs (AMD EPYC, Intel Xeon).", "r²SCAN+rVV10 single point of a slab in our DFT code, 3 runs (40 to 49 atoms): 56 to 185 s each on 16 vCPUs (AMD EPYC, Intel Xeon)."]}